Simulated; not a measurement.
{"formula": "Ca2Ru2O7", "space_group": "Ima2", "property": "phonon spectrum", "method": {"name": "harmonic phonons by finite displacements in r²SCAN", "program": "The DFT code for the forces and phonopy 4.13 for the interpolation, with our own scripts for the force constants and sums", "known_error": "In our tests of r²SCAN on magnetic insulators, mostly with a U, the highest optical frequency at Γ, without any longitudinal shift, was typically 1% from the measured one and at worst 35% (17 crystals), and the entropy, which lacks the spins' part, up to 22% too low (4)."}, "notes": ["The force constants are from frozen waves at 5 distinct wavevectors, on a superlattice that is at least 14 Å across.", "The LO–TO splitting is from Born charges and ε∞ found by perturbation theory with PBEsol+U, on the crystal as relaxed in PBEsol+U, with a U of 3.5 eV on Ru, so the longitudinal modes and the highest frequency are less sure than the rest.", "The optical frequencies at Γ are without the shift of the longitudinal modes.", "The sums over the modes are given whether or not the crystal survives to each temperature, and leave out anharmonicity, thermal expansion and the spins' part.", "An instability between the calculated wavevectors could be missed, as could a weak one to a uniform strain.", "The Debye temperature is that of a Debye spectrum with the same mean frequency, and can lie far from the usual one, which rests on the sound waves.", "The dispersion's lines are in the reciprocal axes of the conventional cell, and run from Γ up to the wave that doubles the primitive cell. A point with * is interpolated, which is least sure for the lowest branches, and can make a real mode imaginary. At ζ = 0 the longitudinal modes have their shift for that direction.", "Wavevectors q are in the reciprocal axes of the conventional cell. After ≡ comes the shortest equivalent one.", "The remaining notes are on the crystal's structure and ground state.", "r²SCAN can choose the wrong magnetic order, or give one to a crystal that really has none."], "caution": "The crystal's structure or ground state is in some doubt; see the notes after the results.", "structure": {"cell": {"a": 10.087, "b": 7.385, "c": 7.158}, "sites": [["Ca", "4a", 0, 0, 0], ["Ca", "4b", 0.25, 0.2316, 0.2523], ["Ru", "4a", 0, 0, 0.5037], ["Ru", "4b", 0.25, 0.7497, 0.7536], ["O", "4b", 0.25, 0.6631, 0.5013], ["O", "8c", 0.0949, 0.229, 0.5], ["O", "8c", 0.1173, 0.57, 0.2031], ["O", "8c", 0.1186, 0.5609, 0.7931]], "relaxed_in": "r²SCAN", "starting_structure": "a guess, made by putting other elements into another crystal's structure, and relaxing or resizing it with learned potentials"}, "values": {"has_imaginary_modes": false, "highest_frequency_cm-1": 833, "optical_frequencies_at_gamma_cm-1": [74, 84, 98, 108, 125, 126, 129, 138, 143, 145, 155, 160, 165, 184, 187, 188, 203, 214, 223, 224, 252, 253, 258, 262, 280, 289, 303, 306, 316, 316, 320, 320, 327, 352, 356, 360, 373, 376, 377, 387, 417, 422, 428, 431, 447, 458, 460, 463, 467, 499, 530, 539, 553, 556, 572, 597, 620, 641, 670, 673, 756, 782, 820], "highest_longitudinal_frequency_at_gamma_cm-1": 821, "frequencies_at_zone_boundary_cm-1": {"q = (0, 0, 1) ≡ (1, 0, 0)": [38, 76, 81, 95, 102, 124, 125, 135, 138, 143, 153, 157, 169, 169, 179, 182, 192, 205, 208, 209, 219, 221, 239, 246, 253, 255, 261, 271, 284, 287, 291, 321, 326, 331, 340, 346, 350, 370, 373, 373, 380, 380, 385, 404, 412, 413, 424, 433, 437, 445, 476, 485, 497, 540, 556, 586, 587, 589, 621, 633, 660, 669, 736, 763, 766, 829], "q = (0, 1/2, 1/2)": [66, 72, 83, 84, 93, 101, 109, 124, 143, 147, 161, 166, 171, 174, 179, 181, 189, 191, 196, 216, 216, 224, 234, 243, 256, 260, 278, 282, 287, 289, 301, 306, 320, 328, 335, 338, 354, 360, 362, 368, 373, 380, 398, 405, 406, 415, 423, 434, 450, 454, 467, 469, 506, 546, 552, 574, 593, 615, 627, 638, 664, 669, 738, 758, 802, 810], "q = (1/2, 1/2, 0)": [69, 71, 84, 91, 96, 105, 112, 114, 133, 135, 149, 149, 154, 166, 174, 182, 194, 198, 200, 213, 214, 221, 225, 233, 246, 261, 278, 292, 295, 297, 303, 317, 319, 335, 336, 341, 347, 364, 368, 373, 382, 385, 390, 392, 398, 423, 428, 434, 444, 452, 465, 475, 512, 544, 557, 560, 587, 601, 623, 638, 665, 670, 707, 769, 773, 825], "q = (1/2, 0, 1/2)": [79, 79, 87, 87, 98, 98, 112, 112, 142, 142, 155, 155, 169, 169, 173, 173, 194, 194, 206, 206, 222, 222, 236, 236, 256, 256, 257, 257, 296, 296, 309, 309, 327, 327, 333, 333, 348, 348, 373, 373, 385, 385, 396, 396, 415, 415, 430, 430, 458, 458, 477, 477, 522, 522, 553, 553, 599, 599, 624, 624, 668, 668, 749, 749, 807, 807]}, "dispersion_cm-1": {"(ζ, 0, 0)": {"ζ = 0": [0, 0, 0, 74, 84, 105, 108, 125, 126, 129, 138, 143, 145, 155, 160, 166, 184, 187, 188, 203, 214, 223, 224, 252, 253, 262, 280, 288, 295, 303, 309, 316, 316, 319, 320, 327, 352, 356, 360, 376, 377, 379, 406, 422, 428, 431, 445, 447, 458, 460, 463, 467, 512, 530, 553, 556, 572, 597, 618, 620, 670, 673, 714, 756, 782, 820], "ζ = 1/2*": [56, 71, 81, 81, 99, 105, 110, 116, 130, 131, 149, 154, 157, 168, 170, 174, 177, 197, 199, 215, 223, 228, 231, 238, 250, 251, 263, 276, 295, 299, 300, 315, 322, 335, 337, 339, 344, 358, 364, 369, 382, 386, 399, 402, 420, 425, 428, 440, 448, 452, 473, 477, 515, 539, 547, 556, 579, 605, 613, 627, 664, 670, 719, 761, 777, 824], "ζ = 1": [38, 76, 81, 95, 102, 124, 125, 135, 138, 143, 153, 157, 169, 169, 179, 182, 192, 205, 208, 209, 219, 221, 239, 246, 253, 255, 261, 271, 284, 287, 291, 321, 326, 331, 340, 346, 350, 370, 373, 373, 380, 380, 385, 404, 412, 413, 424, 433, 437, 445, 476, 485, 497, 540, 556, 586, 587, 589, 621, 633, 660, 669, 736, 763, 766, 829]}, "(0, ζ, 0)": {"ζ = 0": [0, 0, 0, 75, 84, 98, 125, 126, 127, 129, 143, 145, 155, 160, 165, 166, 184, 187, 191, 203, 223, 224, 225, 252, 258, 262, 262, 280, 289, 303, 306, 316, 316, 319, 320, 327, 352, 356, 365, 373, 376, 387, 395, 417, 422, 431, 431, 454, 458, 463, 467, 474, 499, 539, 553, 556, 572, 597, 620, 641, 659, 673, 701, 756, 782, 821], "ζ = 1/2*": [73, 76, 78, 88, 95, 105, 117, 125, 130, 132, 145, 147, 157, 166, 175, 180, 182, 192, 202, 210, 227, 229, 234, 246, 252, 259, 268, 284, 290, 305, 306, 308, 320, 332, 335, 343, 349, 364, 364, 370, 373, 380, 396, 398, 404, 419, 423, 440, 445, 448, 465, 478, 512, 550, 556, 567, 584, 606, 627, 639, 659, 673, 703, 759, 779, 826], "ζ = 1": [38, 76, 81, 95, 102, 124, 125, 135, 138, 143, 153, 157, 169, 169, 179, 182, 192, 205, 208, 209, 219, 221, 239, 246, 253, 255, 261, 271, 284, 287, 291, 321, 326, 331, 340, 346, 350, 370, 373, 373, 380, 380, 385, 404, 412, 413, 424, 433, 437, 445, 476, 485, 497, 540, 556, 586, 587, 589, 621, 633, 660, 669, 736, 763, 766, 829]}, "(0, 0, ζ)": {"ζ = 0": [0, 0, 0, 74, 84, 98, 108, 125, 126, 129, 138, 143, 145, 155, 160, 165, 184, 188, 190, 203, 214, 223, 227, 252, 253, 258, 262, 280, 289, 306, 316, 316, 317, 320, 327, 345, 352, 358, 360, 373, 376, 377, 387, 417, 422, 428, 439, 447, 460, 461, 467, 491, 499, 530, 539, 553, 572, 597, 620, 641, 670, 670, 724, 756, 783, 820], "ζ = 1/2*": [65, 76, 81, 90, 91, 95, 113, 124, 128, 149, 150, 151, 162, 174, 179, 181, 183, 200, 203, 203, 220, 233, 236, 237, 239, 263, 273, 279, 280, 300, 301, 308, 319, 323, 324, 351, 356, 361, 368, 372, 382, 385, 401, 402, 403, 416, 430, 437, 444, 465, 467, 487, 497, 541, 545, 568, 583, 606, 618, 634, 666, 671, 746, 757, 789, 823], "ζ = 1": [38, 76, 81, 95, 102, 124, 125, 135, 138, 143, 153, 157, 169, 169, 179, 182, 192, 205, 208, 209, 219, 221, 239, 246, 253, 255, 261, 271, 284, 287, 291, 321, 326, 331, 340, 346, 350, 370, 373, 373, 380, 380, 385, 404, 412, 413, 424, 433, 437, 445, 476, 485, 497, 540, 556, 586, 587, 589, 621, 633, 660, 669, 736, 763, 766, 829]}}, "density_of_states": {"bin_width_cm-1": 50, "percent_of_modes": [0, 7, 9, 11, 10, 9, 10, 11, 8, 5, 3, 4, 4, 3, 2, 3, 2]}, "mean_frequency_cm-1": 347, "mean_frequency_by_element_cm-1": {"Ca": 185, "Ru": 255, "O": 419}, "debye_temperature_of_the_mean_frequency_K": 665, "widest_gap_cm-1": 28, "branch_groups": [{"branches": 60, "range_cm-1": [0, 641], "kinetic_energy_percent": {"O": 60, "Ca": 20, "Ru": 20}}, {"branches": 2, "range_cm-1": [658, 673], "kinetic_energy_percent": {"O": 97}}, {"branches": 4, "range_cm-1": [701, 833], "kinetic_energy_percent": {"O": 96}}], "zero_point_energy_meV_per_atom": 64.5, "vibrational_free_energy_meV_per_atom": {"50 K": 64, "100 K": 63, "200 K": 54, "298 K": 37, "600 K": -50, "1000 K": -222}, "vibrational_entropy_J_per_K_mol_atoms": {"50 K": 1.2, "100 K": 4.7, "200 K": 12.8, "298 K": 19.8, "600 K": 34.9, "1000 K": 47.1}, "isochoric_heat_capacity_J_per_K_mol_atoms": {"50 K": 2.8, "100 K": 7.9, "200 K": 15.5, "298 K": 19.4, "600 K": 23.2, "1000 K": 24.3}, "isochoric_specific_heat_at_298_K_J_per_g_K": 0.54, "mean_on_site_force_constant_N_per_m": {"Ca": 103, "Ru": 509, "O": 198}, "rms_displacement_along_one_axis_at_298_K_Å": {"Ca": 0.107, "Ru": 0.056, "O": 0.087}, "rms_displacement_along_one_axis_at_0_K_Å": {"Ca": 0.054, "Ru": 0.03, "O": 0.058}, "rms_displacement_by_axis_at_298_K_Å": {"Ca": {"a": 0.11, "b": 0.125, "c": 0.083}, "Ru": {"a": 0.057, "b": 0.058, "c": 0.053}, "O": {"a": 0.09, "b": 0.091, "c": 0.08}}}, "ground_state": {"method": "r²SCAN", "program": "dft", "energy_above_hull_meV_per_atom": 0, "magnetic_order": "antiferromagnetic"}, "notes_on_the_results": {"notes": ["The zone's boundary is listed only where a wave doubles the cell. The softest mode there has 54% of its kinetic energy on O, 34% on Ru and 11% on Ca. O moves furthest.", "The forces are those of its calculated antiferromagnetic order at 0 K.", "The remaining notes are on the crystal's structure and ground state.", "The crystal's relaxation began in space group Imma with 22 atoms in the primitive cell, and didn't keep that symmetry.", "Without a U, the gap in r²SCAN of a compound with moments on an open d shell can be several times too narrow.", "The ground state leaves out spin–orbit coupling, which is strong on Ru, and can change or remove the moments, and with them the order and any gap."]}, "run_times": {"this_property": ["r²SCAN single point, 161 runs (spin-polarised): from 77 s (44 atoms, 108 k-points) to 5.7 min (88 atoms, 54 k-points) on 16 vCPUs (AMD EPYC), summing to 8.3 h.", "PBEsol+U single point (44 atoms, 24 k-points, spin-polarised): 49 s on 4 vCPUs (AMD EPYC).", "PBEsol+U single point, 2 runs (44 atoms, spin-polarised): 57 s (72 k-points) and 94 s (128 k-points) on 16 vCPUs (AMD EPYC).", "PBEsol+U relaxation (44 atoms, 36 k-points, spin-polarised, 6 steps): 86 s on 16 vCPUs (AMD EPYC).", "PBEsol+U single point with band energies, 3 runs (44 atoms, 72 k-points, spin-polarised): from 76 s (bands at 6 k-points) to 2.9 min (bands at 72 k-points) on 16 vCPUs (AMD EPYC), summing to 5.6 min.", "PBEsol+U DFPT permittivity and Born charges with their ground state (44 atoms, 72 k-points, 288-point k-mesh for the field's response in a reduced basis, spin-polarised): 24 min on 32 vCPUs (Intel Xeon).", "phonopy, phonon spectrum and thermal properties from given force constants (22 atoms): 9 s on 4 vCPUs (AMD EPYC).", "phonopy, phonon density of states from given force constants (22 atoms): 6 s on 4 vCPUs (AMD EPYC).", "phonopy, phonon dispersion from given force constants (22 atoms): 2 s on 4 vCPUs (AMD EPYC).", "Together these used 148 vCPU-hours."]}}